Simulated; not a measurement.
{"film": "amorphous In–Zn oxide (In:Zn = 1:5)", "defect": "an oxygen vacancy", "series": "Oxygen vacancies in amorphous In–Zn oxide (In:Zn = 1:5), from site to site", "method": "Plane-wave PAW DFT in our DFT code, at the one k-point (¼, ¼, ¼) and at the film's own fixed lattice. r²SCAN found the structures, with the middle of a smooth cutoff at 330 eV in the searches and then at 540 eV. HSE06, DD-PBE0 and HISS are single points at those structures, at 510 eV. DD-PBE0 has 1/ε∞ = 0.253 of exact exchange, by the film's calculated ε∞, and HISS is a double range-separated hybrid. An even number of electrons was relaxed without spin, and then tested for a lower magnetic state in r²SCAN, but in the hybrids only at saddles with a narrow gap. \"HSE06, relaxed\" is no single point, but has each structure converged again in HSE06. At each charge DFT relaxed starting structures about the site, and for a full shell that stayed there a learned potential proposed more. The lowest form at the site was taken, which needn't be the lowest in the cell. Where hops were searched, it then settled, step by step, into any lower minimum that it reaches with its electrons kept, either over less than 0.2 eV or, if that minimum is no hop away, by a way no higher than its lowest hop. Values are for the settled form unless they say otherwise. A vacancy lies at that O site of the perfect film which is left over when all O are matched to those by the least movement, so it can move while trapped electrons stay on some of the same metals. An ionised one often settles at another site, and its main level then includes that move. Annealing, which wasn't done, would let an ionised one find lower sites and the glass close up further about it, and so raise its levels. A hop moves an O or H by over 1.5 Å to another site, or changes what an H is bonded to. It keeps any trapped electrons at every minimum and saddle on its way, and in r²SCAN has a barrier back of at least 0.15 eV. Its barrier is r²SCAN's highest saddle over the start, with no zero-point energy or correction for images. Where it has several, those within 0.1 eV of that one were tested too, and some lower ones, as where its prefactor is large. Its rate adds the waiting time over any of them that lengthens the wait by a quarter or more in some method. An untested one may still be the slowest. A rate is along that one way, and counts no time in any minimum but the start. A hop's end may fall further. A single hop may be undone, so these aren't the activation energies of diffusion. Climbing-image nudged elastic bands (NEBs) ran towards the likeliest neighbouring minima. A saddle was sought at each hump, and any that converged was relaxed down both sides, until saddles, or NEBs with no hump, joined the two ends, or a few rounds had run. The lowest hops found are given, with each sort of end in turn. Rates are from harmonic transition-state theory with quantum modes and no thermal expansion, times Skodje and Truhlar's tunnelling factor for a parabolic barrier. A prefactor is one saddle's rate divided by exp(−barrier/kT), so it includes the zero-point energy, which the barrier leaves out. Every method's rate has r²SCAN's prefactor, in which any other mode within 15 cm⁻¹ of zero counts as 15. The modes are the whole cell's, at the lower cutoff. Structures and charges are r²SCAN's. In, Ga and Zn count as bonded to O within 2.65, 2.35 and 2.5 Å, and to H within 2.45, 2.2 and 2.25. A bond to O is broken or made if it passes that by 0.15 Å on both sides. Coordinates are in Å from the O, the vacant site, the H or the middle of two H.", "film's_making": "The film is modelled by 6 cubic, periodic and stoichiometric cells of 150 atoms, with no surface and no hydrogen of their own. A learned potential cooled each from a melt, at 30 K/ps from 1,900 to 700 K, at no pressure. Most compositions were cooled more slowly, but those like this one then tend to crystallise. 2 more of this film's cells were dropped for beginning to crystallise. r²SCAN relaxed the cells to zero pressure, though a cube keeps a shear stress of about 1 GPa, and aged them: it put a vacancy (neutral, and +2) or a proton at each O, or a hydride beside each metal atom, relaxed, undid that and relaxed again, and kept any form that was over 0.04 eV lower with no O–O or metal–metal bond. A wider search can still find lower ones. A sputtered or ALD film isn't made so, and its structure may differ.", "known_errors": "At 34 sites r²SCAN's search was repeated with twice the effort and another seed. Of their 50 lowest barriers, 37 stayed within 0.05 eV. The rest moved by a median of 24%, and three several-fold, mostly as the defect began in another form. At the full cutoff and with opposite finite differences, 12 hops' r²SCAN prefactors moved by 0.08 of a decade (root mean square; 20%), but the harmonic approximation itself wasn't tested. Converged again in cells eight times as large, in r²SCAN at the lower cutoff, 61 barriers moved by 0.10 eV (root mean square; 12% of their mean), and most where the defect rearranges the film widely. Nine more had saddles whose filled level lay over r²SCAN's conduction edge or within 0.3 eV of it, and at least four of those ionised. Even with their electrons kept at the defect, the nine fell by 25% on average (17% in HSE06 at those structures), and two by over 75%. At the same structures, 31 r²SCAN barriers differed in VASP by 0.05 eV (root mean square; 6%). Against the RPA at the same structures, 36 barriers of defects with H were on average 12% lower in r²SCAN, and 7 to 8% in HSE06 and DD-PBE0, while HISS's scattered by 12%. For 24 of bare vacancies, the root mean square difference was 5% in HSE06 and DD-PBE0, 10% in r²SCAN and 14% in HISS. ", "lab_check": "We found no measured barrier or rate that is known to be this defect's, so these values are unchecked. Models of films' anneals and transistors' drift that were built on like calculations have missed their tests against measurements.", "cell": {"atoms": "In12 Zn60 O78", "side_Å": 12.22, "film's_density_g/cm³": 5.92}, "site": "cell 6, site 72 (In2Zn2), an O that was chosen at random, apart from its cell's others, but its defect then led to a lower form of the cell, in which it needn't be a typical one", "charges": [{"charge": "+2", "start": {"vacant_O_site_in_the_perfect_film": {"its_metals_(and_how_many_O_each_has)": "Zn at 1.97 Å (4 O), Zn at 2.03 Å (4 O), In at 2.09 Å (5 O), In at 2.33 Å (6 O)", "Bader_charge_e": -1.28, "electron's_potential_energy_over_the_mean_at_O_eV": 0.05}}, "search": "12 relaxations at neighbouring places, 52 NEBs and 40 saddles", "hops": [{"hop": "the vacancy moves", "saddles_on_the_way": 4, "film's_change": {"furthest_move": "O by 2.38 Å", "move_over_0.5_Å": "9 O, 6 Zn and 2 In", "bonds_broken": "2 In–O and 5 Zn–O", "bonds_made": "2 In–O and 13 Zn–O"}, "saddle": {"its_unstable_mode_moves_most": "O", "moving_O's_metals": "Zn at 1.94 Å (4 O), In at 2.06 Å (5 O), In at 2.09 Å (5 O)", "atoms_within_3.5_Å_of_the_moving_O_xyz": "O 0.00 0.00 0.00; Zn -0.28 -1.60 1.07; In 1.45 0.83 1.21; In -1.41 0.62 -1.41; O -2.67 -0.34 0.01; O 0.56 1.27 -2.35; O 1.83 -1.52 1.49; Zn 2.33 0.29 -1.91; O 3.05 0.60 -0.09; Zn 0.50 -2.36 -1.99; O -0.33 -3.37 0.31; O -1.20 -1.65 2.74; O 0.97 0.46 3.26", "imaginary_wavenumber_cm⁻¹": 40}, "end": {"metals_about_the_emptied_site": "In2Zn2"}, "end_over_the_start_eV": {"r²SCAN": -0.29, "HSE06": -0.29, "DD-PBE0": -0.28, "HISS": -0.11}, "barrier_eV": {"r²SCAN": 0.21, "HSE06": 0.17, "DD-PBE0": 0.18, "HISS": 0.34}, "barrier's_range_across_methods": {"eV": 0.16, "percent_of_their_mean": 74}, "zero-point_change_eV": -0.06, "other_saddles_that_slow_it": [{"over_r²SCAN's_highest_eV": {"r²SCAN": -0.02, "HSE06": 0.05, "DD-PBE0": 0.05, "HISS": 0.09}, "imaginary_wavenumber_cm⁻¹": 107, "zero-point_change_eV": -0.08, "prefactor_THz": {"100 °C": 43.0, "250 °C": 33.0, "400 °C": 29.0}}, {"over_r²SCAN's_highest_eV": {"r²SCAN": -0.12, "HSE06": -0.07, "DD-PBE0": -0.08, "HISS": -0.19}, "imaginary_wavenumber_cm⁻¹": 54, "zero-point_change_eV": 0.0, "prefactor_THz": {"100 °C": 0.69, "250 °C": 0.68, "400 °C": 0.67}}, {"over_r²SCAN's_highest_eV": {"r²SCAN": -0.14, "HSE06": -0.05, "DD-PBE0": -0.06, "HISS": -0.05}, "imaginary_wavenumber_cm⁻¹": 93, "zero-point_change_eV": -0.06, "prefactor_THz": {"100 °C": 6.6, "250 °C": 5.3, "400 °C": 4.8}}], "rates": {"100 °C": {"prefactor_THz": 120.0, "log10_of_the_rate_per_second": {"r²SCAN": 10.4, "HSE06": 10.2, "DD-PBE0": 10.2, "HISS": 7.8}, "range_in_decades": 2.5}, "250 °C": {"prefactor_THz": 97.0, "log10_of_the_rate_per_second": {"r²SCAN": 10.8, "HSE06": 10.7, "DD-PBE0": 10.7, "HISS": 9.3}, "range_in_decades": 1.5}, "400 °C": {"prefactor_THz": 89.0, "log10_of_the_rate_per_second": {"r²SCAN": 11.0, "HSE06": 10.9, "DD-PBE0": 10.9, "HISS": 10.0}, "range_in_decades": 1.0}}, "notes": ["At the saddle, a run in relaxed HSE06 failed.", "At the end, relaxing in HSE06 led to another structure, with a move of 0.6 Å, so that has no value.", "Its rates count the other saddles given too, while the barrier and the prefactor beside them are those of r²SCAN's highest alone. A height over it is from single points at both saddles, as the search left them, with spin tested only at a narrow gap."]}, {"hop": "the vacancy moves", "saddles_on_the_way": 3, "film's_change": {"furthest_move": "O by 2.35 Å", "move_over_0.5_Å": "4 O, 3 Zn and 1 In", "bonds_broken": "2 In–O and 4 Zn–O", "bonds_made": "3 In–O and 6 Zn–O"}, "saddle": {"its_unstable_mode_moves_most": "O", "moving_O's_metals": "Zn at 1.89 Å (4 O), In at 2.02 Å (5 O)", "atoms_within_3.5_Å_of_the_moving_O_xyz": "O 0.00 0.00 0.00; Zn -1.28 0.04 1.40; In -0.07 -1.64 -1.18; Zn -0.87 2.37 -0.17; O 1.11 2.35 -0.44; Zn 1.43 1.74 1.43; O -0.63 1.89 1.89; In 2.10 1.14 -1.74; O 1.81 -0.85 -2.20; O -1.30 -2.76 0.21; O 1.46 -2.77 -0.25; In 2.52 -1.52 1.22; O -3.17 -0.27 0.98; O 2.91 0.53 1.65; O -0.95 -0.49 3.32; O -2.64 2.05 -0.99", "imaginary_wavenumber_cm⁻¹": 140}, "end": {"metals_about_the_emptied_site": "In2Zn2"}, "end_over_the_start_eV": {"r²SCAN": -0.05, "HSE06": 0.0, "DD-PBE0": 0.01, "HISS": 0.19}, "barrier_eV": {"r²SCAN": 0.74, "HSE06": 0.82, "DD-PBE0": 0.83, "HISS": 1.06}, "barrier's_range_across_methods": {"eV": 0.32, "percent_of_their_mean": 38}, "zero-point_change_eV": -0.07, "rates": {"100 °C": {"prefactor_THz": 28.0, "log10_of_the_rate_per_second": {"r²SCAN": 3.5, "HSE06": 2.4, "DD-PBE0": 2.3, "HISS": -0.8}, "range_in_decades": 4.4}, "250 °C": {"prefactor_THz": 21.0, "log10_of_the_rate_per_second": {"r²SCAN": 6.2, "HSE06": 5.4, "DD-PBE0": 5.4, "HISS": 3.1}, "range_in_decades": 3.1}, "400 °C": {"prefactor_THz": 19.0, "log10_of_the_rate_per_second": {"r²SCAN": 7.8, "HSE06": 7.1, "DD-PBE0": 7.1, "HISS": 5.4}, "range_in_decades": 2.4}}}, {"hop": "the vacancy moves", "saddles_on_the_way": 5, "at_the_highest": "a rearrangement on the way", "film's_change": {"furthest_move": "O by 2.34 Å", "move_over_0.5_Å": "10 O, 5 Zn and 1 In", "bonds_broken": "2 In–O and 8 Zn–O", "bonds_made": "2 In–O and 10 Zn–O"}, "saddle": {"its_unstable_mode_moves_most": "O", "moving_O's_metals": "Zn at 1.89 Å (4 O), Zn at 1.96 Å (4 O), Zn at 2.05 Å (4 O)", "atoms_within_3.5_Å_of_the_moving_O_xyz": "O 0.00 0.00 0.00; Zn -1.75 0.67 -0.24; Zn 1.48 0.11 1.28; Zn 1.47 -0.74 -1.23; Zn 0.73 2.51 0.13; O 2.64 -1.01 0.28; O -1.86 1.40 1.64; O 0.79 0.28 -2.80; In -0.66 -3.01 -0.46; O 0.74 -2.47 -1.77; O -2.20 0.78 -2.21; Zn -0.53 0.97 3.01; O 1.98 2.04 1.50; O -0.29 2.96 -1.43; O 1.12 -0.31 3.14; O -1.04 -2.83 1.58", "imaginary_wavenumber_cm⁻¹": 139}, "end": {"metals_about_the_emptied_site": "Zn3"}, "end_over_the_start_eV": {"r²SCAN": 0.12, "HSE06": 0.07, "DD-PBE0": 0.07, "HISS": 0.0}, "barrier_eV": {"r²SCAN": 0.83, "HSE06": 0.89, "DD-PBE0": 0.9, "HISS": 1.01}, "barrier's_range_across_methods": {"eV": 0.18, "percent_of_their_mean": 19}, "zero-point_change_eV": -0.02, "rates": {"100 °C": {"prefactor_THz": 18.0, "log10_of_the_rate_per_second": {"r²SCAN": 2.1, "HSE06": 1.2, "DD-PBE0": 1.1, "HISS": -0.3}, "range_in_decades": 2.4}, "250 °C": {"prefactor_THz": 17.0, "log10_of_the_rate_per_second": {"r²SCAN": 5.2, "HSE06": 4.7, "DD-PBE0": 4.6, "HISS": 3.5}, "range_in_decades": 1.7}, "400 °C": {"prefactor_THz": 17.0, "log10_of_the_rate_per_second": {"r²SCAN": 7.0, "HSE06": 6.6, "DD-PBE0": 6.5, "HISS": 5.7}, "range_in_decades": 1.3}}}], "notes": ["At the start, relaxing in HSE06 led to another structure, with a move of 0.6 Å, so that has no value."]}, {"charge": "0", "start": {"vacant_O_site_in_the_perfect_film": {"its_metals_(and_how_many_O_each_has)": "Zn at 1.97 Å (4 O), Zn at 2.03 Å (4 O), In at 2.09 Å (5 O), In at 2.33 Å (6 O)", "Bader_charge_e": -1.28, "electron's_potential_energy_over_the_mean_at_O_eV": 0.05}, "trapped_electrons": {"of_the_highest_filled_level": "In with 3 O has 25% (and gains 0.94 e), Zn with 4 O has 5% (and gains 0.07 e)", "closest_of_those_metals": "In–Zn at 2.96 Å, against 3.34 in the perfect film"}}, "search": "13 relaxations at neighbouring places, 17 NEBs and 16 saddles", "ionising": "It can give electrons to the conduction band. In r²SCAN the lowest such way found has its top 0.22 eV over the start. That is only an upper bound, and has no rate, since the band lies well over its true edge at this k-point. That way is lower than any hop that was found at this charge, so in r²SCAN it would probably ionise first.", "hops": [{"hop": "the vacancy moves", "saddles_on_the_way": 2, "film's_change": {"furthest_move": "O by 2.73 Å", "move_over_0.5_Å": "3 O, 2 Zn and 1 In", "bonds_broken": "1 In–O and 5 Zn–O", "bonds_made": "2 In–O and 5 Zn–O"}, "saddle": {"its_unstable_mode_moves_most": "O", "moving_O's_metals": "Zn at 1.94 Å (4 O), In at 2.06 Å (4 O), In at 2.40 Å (4 O)", "atoms_within_3.5_Å_of_the_moving_O_xyz": "O 0.00 0.00 0.00; Zn 0.60 1.19 1.41; In 0.91 0.14 -1.84; In 0.72 -2.01 1.10; Zn -2.13 1.30 -0.33; O -1.92 1.03 1.60; Zn -2.20 -0.87 1.47; O -2.35 -0.61 -1.45; O 2.79 0.44 -1.02; O 0.57 -1.85 -2.34; O 2.45 0.64 1.82; In -1.34 -2.48 -1.38; O 1.55 2.94 0.38", "imaginary_wavenumber_cm⁻¹": 155}, "end": {"trapped_electrons": {"of_the_highest_filled_level": "In with 3 O has 20% (and gains 0.72 e), Zn with 3 O has 12% (and gains 0.33 e)", "closest_of_those_metals": "In–Zn at 2.65 Å, against 3.36 in the perfect film"}, "metals_about_the_emptied_site": "InZn3"}, "end_over_the_start_eV": {"r²SCAN": -0.46, "HSE06": -0.45, "DD-PBE0": -0.45, "HISS": -0.62, "HSE06, relaxed": -0.44}, "barrier_eV": {"r²SCAN": 1.21, "HSE06": 1.36, "DD-PBE0": 1.39, "HISS": 1.62, "HSE06, relaxed": 1.36}, "barrier's_range_across_methods": {"eV": 0.41, "percent_of_their_mean": 29}, "zero-point_change_eV": -0.04, "rates": {"100 °C": {"prefactor_THz": 220.0, "log10_of_the_rate_per_second": {"DD-PBE0": -4.5, "HISS": -7.5}, "range_in_decades": 3.0}, "250 °C": {"prefactor_THz": 210.0, "log10_of_the_rate_per_second": {"DD-PBE0": 0.9, "HISS": -1.3}, "range_in_decades": 2.2}, "400 °C": {"prefactor_THz": 210.0, "log10_of_the_rate_per_second": {"DD-PBE0": 3.9, "HISS": 2.2}, "range_in_decades": 1.7}}, "notes": ["At the saddle, in r²SCAN, HSE06 and relaxed HSE06, the highest filled level lies over the conduction edge or within 0.3 eV of it, so in a larger cell the band may take its electrons."]}]}], "note_on_the_runs": "A run of rough relaxations has up to four, with the time of all and the steps of the longest.", "run_times": ["rough r²SCAN relaxations of a search, in our DFT code, 14 runs (149 atoms): 67 to 297 s each on 8 vCPUs (AMD EPYC).", "rough r²SCAN bands, with their saddles and descents, in our DFT code, 94 runs (149 atoms): 83 to 1,406 s each on 8 vCPUs (AMD EPYC, Intel Xeon).", "rough r²SCAN relaxations of a search, in our DFT code, 10 runs (149 atoms): 147 to 1,295 s each on 4 vCPUs (AMD EPYC, Intel Xeon).", "rough r²SCAN bands, with their saddles and descents, in our DFT code, 66 runs (149 atoms): 122 to 3,344 s each on 4 vCPUs (AMD EPYC, Intel Xeon).", "r²SCAN saddle search and single point, in our DFT code, 5 runs (149 atoms): 150 to 717 s each on 8 vCPUs (AMD EPYC, Intel Xeon).", "single points in HSE06, DD-PBE0, HISS, with the search for lower states, in our DFT code, 8 runs (149 atoms): 36 to 107 s each on one H100.", "r²SCAN relaxation and single point, in our DFT code, 4 runs (149 atoms): 125 to 519 s each on 8 vCPUs (AMD EPYC, Intel Xeon).", "HSE06 relaxation and single point, in our DFT code, 4 runs (149 atoms): 21 to 28 s each on one H100.", "the whole cell's rough r²SCAN force constants, by finite differences, in our DFT code, 9 runs (149 atoms): 128 to 160 s each on one H100.", "HSE06 saddle search and single point, in our DFT code, 3 runs (149 atoms): 26 to 29 s each on one H100.", "single points in r²SCAN, HSE06, DD-PBE0, HISS, with the search for lower states, in our DFT code, 4 runs (149 atoms): 35 to 42 s each on one H100."]}